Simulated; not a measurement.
{"series": "Wet etching by H₂O₂ with HF, as an oxidant, with 3 further water molecules: Si–H, with H or OH on the centre", "what_changes": "the number of OH groups on the centre", "about": "These values are gathered from the members' own records, and the series may have further members that aren't given here. A pair of members is compared in the methods that have both. The methods disagree on it if two put it in opposite orders, each by more than any stated margin, and it's otherwise too close to tell if one is within that margin. Signs are counted likewise. A percentage is null where the mean size is within the margin. Agreement between methods doesn't show that they're right.", "quantities": [{"quantity": "the free-energy barrier at 25 °C, in kJ/mol, as the largest rise from the separate reactants, their complex or an intermediate", "methods_and_checks": ["Each cluster is a free molecule, whose name gives the bond that breaks after a dash, or as atoms 1 and 2 of its SMILES, and one step's rate isn't a film's etch rate. The functionals' values are def2-TZVPD single points by PySCF 2.15.1, in SMD water unless another continuum is named, on B3LYP-D4's structures, which a learned potential proposed, and with B3LYP-D4's vibrations. Any CCSD(T) is Psi4 1.11's DLPNO, with MP2's correction to the basis limit and ωB97M-V's solvation. The separate reactants are the cluster alone, and the etchant with its waters, each at 1 mol/L but for water, which is pure. Every method's barrier is along the path whose top is the lowest found by ωB97M-V, though it may start from a minimum beside that path, and every method's highest free energy is on that same path, which needn't be the lowest by the other methods. These calculations missed their check against measurements. ωB97M-V's barriers are 13 kJ/mol (17%) off on average for molecules in water, and order 49 of 53 clearly different pairs rightly, but its differences are about as far off as the measured ones are large. Against films' etch rates it's 27 kJ/mol (30%) off for Si, Ge and their compounds, and 44 (54%) too low for metals' oxides. It orders only 24 of 35 clear pairs of films rightly, and wrongly makes nitride faster than silica in dilute HF, and Ge slower than Si in H₂O₂.", "In our oxidations by peroxides, ωB97M-V is on average 14 kJ/mol (about 12% of the barrier) above CCSD(T) at 100 highest saddles whose O–O is over 1.7 Å, by up to 49, but on average level with it at 292 shorter ones. So a barrier with a long O–O is probably too high, and its choice between two mechanisms with unlike O–O lengths is unreliable.", "The products' complex is the lowest oxidised form that was found, which may lie further steps beyond the last saddle.", "The etchant's parts start together, and the cost of bringing them together from a dilute bath is left out."], "members": [{"member": "SiH₃–H", "note": "Oxidation in one step. Its zero leaves out the coming together of HF and H₂O₂ from a dilute bath, whose free energy is +10 kJ/mol by ωB97M-V at 1 mol/L, from three waters round each.", "ωB97M-V": 139.8, "PBE0-D3(BJ)": 125.6, "r²SCAN-D4": 98.9, "LC-ωPBE-D3(BJ)": 157.1, "CCSD(T)": 142.1, "ωB97M-V in C-PCM": 143.6}, {"member": "Si(OH)₃–H", "note": "Oxidation in several steps. Its zero leaves out the coming together of HF and H₂O₂ from a dilute bath, whose free energy is +10 kJ/mol by ωB97M-V at 1 mol/L, from three waters round each. Its record lists a doubt.", "ωB97M-V": 119.6, "PBE0-D3(BJ)": 96.2, "r²SCAN-D4": 63.6, "LC-ωPBE-D3(BJ)": 133.8, "CCSD(T)": 117.6, "ωB97M-V in C-PCM": 118.8}], "agreement": {"margin": 4.0, "all methods": {"on_each_member's_sign": {"agree": 2, "disagree": 0}, "on_each_pair's_order": {"agree": 1, "disagree": 0}}, "PBE0-D3(BJ) against ωB97M-V": {"on_each_member's_sign": {"agree": 2, "disagree": 0}, "on_each_pair's_order": {"agree": 1, "disagree": 0}, "mean_difference": -18.8, "mean_absolute_difference_as_percent_of_the_mean_size": 14.5, "mean_absolute_difference_in_changes_between_members_as_percent_of_their_mean_size": 45.5}, "r²SCAN-D4 against ωB97M-V": {"on_each_member's_sign": {"agree": 2, "disagree": 0}, "on_each_pair's_order": {"agree": 1, "disagree": 0}, "mean_difference": -48.5, "mean_absolute_difference_as_percent_of_the_mean_size": 37.4, "mean_absolute_difference_in_changes_between_members_as_percent_of_their_mean_size": 74.8}, "LC-ωPBE-D3(BJ) against ωB97M-V": {"on_each_member's_sign": {"agree": 2, "disagree": 0}, "on_each_pair's_order": {"agree": 1, "disagree": 0}, "mean_difference": 15.8, "mean_absolute_difference_as_percent_of_the_mean_size": 12.1, "mean_absolute_difference_in_changes_between_members_as_percent_of_their_mean_size": 15.3}, "CCSD(T) against ωB97M-V": {"on_each_member's_sign": {"agree": 2, "disagree": 0}, "on_each_pair's_order": {"agree": 1, "disagree": 0}, "mean_difference": 0.15, "mean_absolute_difference_as_percent_of_the_mean_size": 1.7, "mean_absolute_difference_in_changes_between_members_as_percent_of_their_mean_size": 21.3}, "ωB97M-V in C-PCM against ωB97M-V": {"on_each_member's_sign": {"agree": 2, "disagree": 0}, "on_each_pair's_order": {"agree": 1, "disagree": 0}, "mean_difference": 1.5, "mean_absolute_difference_as_percent_of_the_mean_size": 1.8, "mean_absolute_difference_in_changes_between_members_as_percent_of_their_mean_size": 22.8}}}, {"quantity": "the path's highest free energy above the separate reactants at 25 °C, in kJ/mol", "methods_and_checks": ["Each cluster is a free molecule, whose name gives the bond that breaks after a dash, or as atoms 1 and 2 of its SMILES, and one step's rate isn't a film's etch rate. The functionals' values are def2-TZVPD single points by PySCF 2.15.1, in SMD water unless another continuum is named, on B3LYP-D4's structures, which a learned potential proposed, and with B3LYP-D4's vibrations. Any CCSD(T) is Psi4 1.11's DLPNO, with MP2's correction to the basis limit and ωB97M-V's solvation. The separate reactants are the cluster alone, and the etchant with its waters, each at 1 mol/L but for water, which is pure. Every method's barrier is along the path whose top is the lowest found by ωB97M-V, though it may start from a minimum beside that path, and every method's highest free energy is on that same path, which needn't be the lowest by the other methods. These calculations missed their check against measurements. ωB97M-V's barriers are 13 kJ/mol (17%) off on average for molecules in water, and order 49 of 53 clearly different pairs rightly, but its differences are about as far off as the measured ones are large. Against films' etch rates it's 27 kJ/mol (30%) off for Si, Ge and their compounds, and 44 (54%) too low for metals' oxides. It orders only 24 of 35 clear pairs of films rightly, and wrongly makes nitride faster than silica in dilute HF, and Ge slower than Si in H₂O₂.", "In our oxidations by peroxides, ωB97M-V is on average 14 kJ/mol (about 12% of the barrier) above CCSD(T) at 100 highest saddles whose O–O is over 1.7 Å, by up to 49, but on average level with it at 292 shorter ones. So a barrier with a long O–O is probably too high, and its choice between two mechanisms with unlike O–O lengths is unreliable.", "The products' complex is the lowest oxidised form that was found, which may lie further steps beyond the last saddle.", "The etchant's parts start together, and the cost of bringing them together from a dilute bath is left out."], "members": [{"member": "SiH₃–H", "ωB97M-V": 139.8, "PBE0-D3(BJ)": 125.6, "r²SCAN-D4": 98.9, "LC-ωPBE-D3(BJ)": 157.1, "CCSD(T)": 142.1, "ωB97M-V in C-PCM": 143.6}, {"member": "Si(OH)₃–H", "ωB97M-V": 119.6, "PBE0-D3(BJ)": 96.2, "r²SCAN-D4": 63.6, "LC-ωPBE-D3(BJ)": 133.8, "CCSD(T)": 117.6, "ωB97M-V in C-PCM": 118.8}], "agreement": {"margin": 4.0, "all methods": {"on_each_member's_sign": {"agree": 2, "disagree": 0}, "on_each_pair's_order": {"agree": 1, "disagree": 0}}, "PBE0-D3(BJ) against ωB97M-V": {"on_each_member's_sign": {"agree": 2, "disagree": 0}, "on_each_pair's_order": {"agree": 1, "disagree": 0}, "mean_difference": -18.8, "mean_absolute_difference_as_percent_of_the_mean_size": 14.5, "mean_absolute_difference_in_changes_between_members_as_percent_of_their_mean_size": 45.5}, "r²SCAN-D4 against ωB97M-V": {"on_each_member's_sign": {"agree": 2, "disagree": 0}, "on_each_pair's_order": {"agree": 1, "disagree": 0}, "mean_difference": -48.5, "mean_absolute_difference_as_percent_of_the_mean_size": 37.4, "mean_absolute_difference_in_changes_between_members_as_percent_of_their_mean_size": 74.8}, "LC-ωPBE-D3(BJ) against ωB97M-V": {"on_each_member's_sign": {"agree": 2, "disagree": 0}, "on_each_pair's_order": {"agree": 1, "disagree": 0}, "mean_difference": 15.8, "mean_absolute_difference_as_percent_of_the_mean_size": 12.1, "mean_absolute_difference_in_changes_between_members_as_percent_of_their_mean_size": 15.3}, "CCSD(T) against ωB97M-V": {"on_each_member's_sign": {"agree": 2, "disagree": 0}, "on_each_pair's_order": {"agree": 1, "disagree": 0}, "mean_difference": 0.15, "mean_absolute_difference_as_percent_of_the_mean_size": 1.7, "mean_absolute_difference_in_changes_between_members_as_percent_of_their_mean_size": 21.3}, "ωB97M-V in C-PCM against ωB97M-V": {"on_each_member's_sign": {"agree": 2, "disagree": 0}, "on_each_pair's_order": {"agree": 1, "disagree": 0}, "mean_difference": 1.5, "mean_absolute_difference_as_percent_of_the_mean_size": 1.8, "mean_absolute_difference_in_changes_between_members_as_percent_of_their_mean_size": 22.8}}}]}